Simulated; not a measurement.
{"formula": "FrTlCl2", "space_group": "R-3m", "property": "orbital make-up of the electronic states", "method": {"name": "r²SCAN+rVV10, with Löwdin's projections of the states", "program": "our DFT code", "known_error": "In our tests on 61 crystals, our DFT code and VASP agreed within 0.05 eV on a centre and 1 point on a share nine times in ten, but another choice of orbitals often changes a share by 10 to 60% of itself, and typically moves a centre by 0.1 eV, or by 0.3 for an early metal's d and 0.7 for a metal's p."}, "notes": ["Our DFT code projects the states on free atoms' orbitals, made orthogonal by Löwdin's method, and our own script averages over energy, so counts and shares are approximate.", "A shell's centre is the mean energy of the middle 80% of its filled states, over all its element's atoms, and its marks are the means around their 10% and 90% points. Its count includes its share of the bonds, so a formally empty shell has one too.", "Energies are from the valence-band top, and states are counted down to −17 eV. A shell may have gaps between its marks, so its centre is a mean and needn't be a level. Weight in a distant band can pull a mark far out, and the centre too.", "The shares of the highest filled and the lowest empty state are means over any states that are degenerate with them. Those within 0.3 eV can differ, since a flatter band nearby can outweigh that state.", "The rest of the states lies in shells that aren't named, such as most elements' outer s, or in no orbital, as between the atoms. At the lowest empty state it is so large that the named shells are a poor description. Most metals' empty p shells aren't projected on, so their neighbours' counts and shares take in part of that weight.", "These states are calculated without spin–orbit coupling, which would split Tl 6p.", "The remaining notes are on the crystal's structure and ground state.", "Nearly all the compounds of Fr from which the hull is built are copies of like elements' compounds, so a missing competing phase is likelier than usual.", "Without spin–orbit coupling, the gap in r²SCAN+rVV10 of a halide of Tl or Pb is typically about 10% too narrow.", "With spin–orbit coupling a gap in r²SCAN+rVV10 is usually too narrow, so it needn't be nearer the real one than the gap without."], "values": {"filled_shells": {"Tl 6s": {"electrons_per_atom": 1.9, "centre_eV": -2.99, "lower_mark_eV": -3.9, "upper_mark_eV": -0.1}, "Tl 6p": {"electrons_per_atom": 0.7, "centre_eV": null, "lower_mark_eV": null, "upper_mark_eV": -1.4}, "Cl 3p": {"electrons_per_atom": 5.6, "centre_eV": -1.38, "lower_mark_eV": -2.5, "upper_mark_eV": -0.5}}, "shares_within_0.3_eV_of_the_valence_band_top_percent": {"Cl 3p": 68, "Tl 6s": 29, "the rest": 3}, "shares_within_0.3_eV_of_the_conduction_band_bottom_percent": {"Tl 6p": 60, "Cl 3p": 3, "the rest": 37}, "shares_of_the_highest_filled_state_percent": {"Cl 3p": 69, "Tl 6s": 28, "the rest": 3}, "shares_of_the_lowest_empty_state_percent": {"Tl 6p": 59, "Cl 3p": 2, "the rest": 40}}, "structure": {"cell": {"a": 4.744, "c": 23.143}, "sites": [["Fr", "3a", 0, 0, 0], ["Tl", "3b", 0, 0, 0.5], ["Cl", "6c", 0, 0, 0.2401]], "relaxed_in": "r²SCAN+rVV10", "starting_structure": "a guess, made by putting other elements into another crystal's structure, with its cell estimated from like compounds, by learned potentials and a fit to DFT's volumes"}, "ground_state": {"method": "r²SCAN+rVV10", "program": "our DFT code", "energy_above_hull_meV_per_atom": 54, "magnetic_order": "none"}, "notes_on_the_results": {"notes": ["Part of Tl 6p lies far down, among the s bands, which pull its lower mark down to −13.7 eV, and can pull its centre too, which comes out at −3.89 eV, so neither is given as a value."]}, "run_times": {"this_property": ["Our DFT code, r²SCAN+rVV10 single point with density of states (4 atoms, 6×6×6 k-mesh, 14×14×14 k-mesh for the density of states): 19 s on 16 vCPUs (Intel Xeon)."]}}